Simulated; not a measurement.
{"title": "Cl dissolved in hexagonal NbN, between its sites and at its vacancies", "series": ["Cl in conducting nitrides, at vacancies", "Cl in conducting nitrides, between the sites", "Light impurities in hexagonal NbN, at N vacancies", "Light impurities in hexagonal NbN, at Nb vacancies", "Light impurities in hexagonal NbN, between the sites"], "method": "Plane-wave PAW DFT in VASP 6.6.1, in a neutral periodic cell of the ideal crystal, of fixed size, with no spin–orbit coupling. The supercells have no spin, though PBEsol tested the guest's main structures for a moment. The learned potentials PET-OMat-S 1.0 and PET-MAD-S 1.6 proposed structures and shaped the optimiser's steps, and give none of the values. r²SCAN relaxed them with quicker settings: a coarse 2×2×2 k-mesh, a smearing of 0.2 eV, a cutoff of 400 eV, and softer PAW datasets, some with fewer semicore shells. Those also gave the guest's force constants, by central differences with the host held still. Its final energies are single points at 500 eV, with the recommended or harder datasets, on a 5×5×5 mesh in the coarse mesh's density (Harris's energy), extrapolated from a smearing of 0.1 eV to none. For those each structure was given any symmetry that it had within 0.1 Å, and stretched to those datasets' lattice, which was relaxed at 800 eV. r²SCAN+rVV10, PBEsol and RPBE gave single points at those structures on the coarse mesh, stretched to each one's own lattice (for r²SCAN+rVV10 only to first order, by the pressure), and take r²SCAN's correction for the mesh and its force constants. Each relaxed its own gases and elements.", "search": "Each potential relaxed the guest from starts all over the crystal and within 2.8 Å of each vacancy, and shook the lowest forms. Forms with a neighbour of another element in the vacancy, and the guest at that neighbour's site, were also sought. r²SCAN screened the unlike low ones by single points, and relaxed the likeliest. A lower form can be missed, and the guest meets no other defect or guest. Twenty random cases were searched again, harder and from another seed but with the same potentials. They gave no lower interstitial, and one trap that was 0.04 eV lower. ", "definitions": "A solution energy is that of putting one guest atom in the crystal, in the lowest form found, and is positive where that costs energy. It's static unless it has the zero-point energies, of the guest and the gas alone. At a vacancy the guest may take the empty site or lie beside it, and the removed atom joins its own pure element (N₂ gas; body-centred cubic Nb), so those energies are lower in a crystal that is poor in that element, and the sites are not for one equilibrium. A binding energy is that gained when an interstitial guest meets a vacancy that is already there. A solubility is the guests per host atom in equilibrium with 1 bar of each named gas, for an ideal gas and guests that don't meet. Above about −2 it only says how far the guest's activity must fall for the solution to be dilute, and any compound that the guest forms with the host would cap it. Values at a temperature count the guest's own harmonic vibrations and its equivalent places, but not the host's vibrations, expansion, melting or changes of phase, which can be worth a decade or two. A relaxation volume is the defect's swelling of the crystal at a fixed shape: the rise in the cell's pressure times its volume, over the bulk modulus for an even scaling of the perfect crystal. A free crystal's can differ much where the crystal is anisotropic or its atoms shift under pressure, and a small one even in sign. The strain energy is roughly what the even swelling would release, and hasn't been taken off.", "known_errors": "We found no sound measurement for this sort of guest and host, so these values are unchecked. In tests, a still finer mesh moved solution and binding energies by up to 0.07 eV (6%) in eight cases, harder datasets at 600 eV by up to 0.04 eV (1%) in six, and a self-consistent density moved five solution energies by up to 0.03 eV (1%). Seventeen metals' vacancies were within 3% of a second program's. The fine mesh's own correction can be 0.6 eV (20 to 60%), so the other methods, which borrow it, aren't wholly independent. The cell's size wasn't tested. Relaxation volumes come from the coarse mesh, and were up to 12% off for five interstitials, and probably about 20% for copper's vacancy, though one doubtful test gave 50%.", "doubts": ["Some of these results are doubtful; see the notes after them."], "host": {"name": "hexagonal NbN", "structure": "WC type", "space_group": "P-6m2 (187)", "r²SCAN lattice constants, Å": [2.952, 2.952, 2.875], "r²SCAN bulk modulus, under a uniform stretch with no relaxation, GPa": 333, "supercell": "128 sites, about 12 Å or more from their images", "formation energy, eV per atom": {"r²SCAN": -1.34, "r²SCAN+rVV10": -1.41, "PBEsol": -1.35, "RPBE": -0.97}, "r²SCAN mean Bader charges, e": {"Nb": 1.58, "N": -1.58}}, "forms": {"as an interstitial": {"solution energy, eV": {"from Cl₂ gas": {"static": {"r²SCAN": 8.06, "r²SCAN+rVV10": 7.96, "PBEsol": 7.8, "RPBE": 8.05}, "with zero-point energies": {"r²SCAN": 8.11, "r²SCAN+rVV10": 8.02, "PBEsol": 7.86, "RPBE": 8.11}}, "from HCl, leaving H₂": {"static": {"r²SCAN": 9.03, "r²SCAN+rVV10": 8.93, "PBEsol": 8.74, "RPBE": 8.96}, "with zero-point energies": {"r²SCAN": 9.06, "r²SCAN+rVV10": 8.96, "PBEsol": 8.77, "RPBE": 8.99}}}, "agreement": "r²SCAN, r²SCAN+rVV10, PBEsol and RPBE put the static solution energy from Cl₂ gas from 7.80 to 8.06 eV, a spread of 3% of r²SCAN's value.", "log₁₀ of the solubility in this form": {"under Cl₂": {"100 °C": {"r²SCAN": -114.0, "r²SCAN+rVV10": -112.8, "PBEsol": -110.6, "RPBE": -114.0}, "400 °C": {"r²SCAN": -65.3, "r²SCAN+rVV10": -64.6, "PBEsol": -63.4, "RPBE": -65.3}, "800 °C": {"r²SCAN": -42.6, "r²SCAN+rVV10": -42.2, "PBEsol": -41.4, "RPBE": -42.6}}, "under HCl and H₂": {"100 °C": {"r²SCAN": -127.3, "r²SCAN+rVV10": -126.0, "PBEsol": -123.4, "RPBE": -126.4}, "400 °C": {"r²SCAN": -72.8, "r²SCAN+rVV10": -72.1, "PBEsol": -70.7, "RPBE": -72.3}, "800 °C": {"r²SCAN": -47.5, "r²SCAN+rVV10": -47.0, "PBEsol": -46.1, "RPBE": -47.2}}}, "r²SCAN's lowest form": {"form": "The guest is on a site of N, 0.04 Å from its centre. Site with no atom of its own within 0.7 Å: N (2.9 Å from the guest). An atom of N (3.0 Å from the guest) lies off the sites, or shares one. An atom of N (3.0 Å from the guest) lies off the sites, or shares one.", "guest's nearest atoms' distances, Å": {"Nb": [2.38, 2.38, 2.38, 2.38, 2.39, 2.39], "N": [2.94, 2.95, 2.95, 2.98, 3.0, 3.0, 3.0, 3.01, 3.01]}, "guest's Bader charge, e": -0.94, "guest's Bader volume, Å³": 13.5, "quanta of the guest's vibrations, meV": [49, 51, 53], "relaxation volume, Å³": 22.2, "strain energy of the fixed cell, eV": 0.36, "atoms around the guest (x y z from it, Å)": "Nb 0.05 -1.83 -1.52; Nb 0.05 -1.83 1.52; Nb 1.61 0.90 -1.51; Nb 1.61 0.90 1.51; Nb -1.47 0.94 -1.64; Nb -1.47 0.94 1.64; N -1.46 2.55 0.00; N 0.06 -0.01 -2.94; N 0.06 -0.01 2.94; N -1.45 -2.60 0.00; N -2.93 0.00 0.65; N -2.93 0.00 -0.65; N 1.55 2.57 0.00; N 3.01 0.01 0.00; N 1.52 -2.60 0.00"}}, "at the N vacancy": {"lone vacancy's formation energy, eV": {"r²SCAN": 4.63, "r²SCAN+rVV10": 4.84, "PBEsol": 4.67, "RPBE": 3.76}, "solution energy, with the making of the vacancy, eV": {"from Cl₂ gas": {"static": {"r²SCAN": 4.4, "r²SCAN+rVV10": 4.35, "PBEsol": 4.31, "RPBE": 4.26}, "with zero-point energies": {"r²SCAN": 4.46, "r²SCAN+rVV10": 4.42, "PBEsol": 4.37, "RPBE": 4.32}}, "from HCl, leaving H₂": {"static": {"r²SCAN": 5.37, "r²SCAN+rVV10": 5.32, "PBEsol": 5.24, "RPBE": 5.17}, "with zero-point energies": {"r²SCAN": 5.4, "r²SCAN+rVV10": 5.35, "PBEsol": 5.27, "RPBE": 5.2}}}, "binding energy, eV": {"static": {"r²SCAN": 8.29, "r²SCAN+rVV10": 8.45, "PBEsol": 8.17, "RPBE": 7.55}, "with zero-point energies": {"r²SCAN": 8.29, "r²SCAN+rVV10": 8.45, "PBEsol": 8.17, "RPBE": 7.55}}, "agreement": "r²SCAN, r²SCAN+rVV10, PBEsol and RPBE put the static binding energy from 7.55 to 8.45 eV, a spread of 11% of r²SCAN's value.", "log₁₀ of the vacancies per host atom that would trap half of the guests": {"100 °C": {"r²SCAN": -111.5, "r²SCAN+rVV10": -113.6, "PBEsol": -109.8, "RPBE": -101.5}, "400 °C": {"r²SCAN": -61.6, "r²SCAN+rVV10": -62.8, "PBEsol": -60.6, "RPBE": -56.0}, "800 °C": {"r²SCAN": -38.4, "r²SCAN+rVV10": -39.2, "PBEsol": -37.8, "RPBE": -35.0}}, "in r²SCAN": {"form": "The guest is on a site of N, 0.0 Å from its centre.", "guest's nearest atoms' distances, Å": {"Nb": [2.36, 2.36, 2.36, 2.36, 2.36, 2.36], "N": [2.92, 2.92, 2.98, 2.98, 2.98, 2.98, 2.98, 2.98]}, "guest's Bader charge, e": -0.95, "guest's Bader volume, Å³": 13.2, "quanta of the guest's vibrations, meV": [52, 52, 54], "relaxation volume, Å³": 9.8, "strain energy of the fixed cell, eV": 0.07, "atoms around the guest (x y z from it, Å)": "Nb 0.00 -1.81 -1.52; Nb 0.00 -1.81 1.52; Nb -1.57 0.91 -1.52; Nb -1.57 0.91 1.52; Nb 1.57 0.91 -1.52; Nb 1.57 0.91 1.52; N 0.00 0.00 2.92; N 0.00 0.00 -2.92; N 2.98 0.02 0.00; N -2.98 0.02 0.00; N -1.51 2.57 0.00; N 1.51 2.57 0.00; N 1.48 -2.59 0.00; N -1.48 -2.59 0.00"}}, "at the Nb vacancy": {"lone vacancy's formation energy, eV": {"r²SCAN": 3.68, "r²SCAN+rVV10": 3.89, "PBEsol": 3.69, "RPBE": 3.07}, "solution energy, with the making of the vacancy, eV": {"from Cl₂ gas": {"static": {"r²SCAN": 6.86, "r²SCAN+rVV10": 6.76, "PBEsol": 6.43, "RPBE": 6.58}, "with zero-point energies": {"r²SCAN": 6.89, "r²SCAN+rVV10": 6.79, "PBEsol": 6.46, "RPBE": 6.61}}, "from HCl, leaving H₂": {"static": {"r²SCAN": 7.83, "r²SCAN+rVV10": 7.73, "PBEsol": 7.37, "RPBE": 7.49}, "with zero-point energies": {"r²SCAN": 7.83, "r²SCAN+rVV10": 7.73, "PBEsol": 7.37, "RPBE": 7.49}}}, "binding energy, eV": {"static": {"r²SCAN": 4.87, "r²SCAN+rVV10": 5.09, "PBEsol": 5.06, "RPBE": 4.54}, "with zero-point energies": {"r²SCAN": 4.9, "r²SCAN+rVV10": 5.12, "PBEsol": 5.09, "RPBE": 4.57}}, "agreement": "r²SCAN, r²SCAN+rVV10, PBEsol and RPBE put the static binding energy from 4.54 to 5.09 eV, a spread of 11% of r²SCAN's value.", "log₁₀ of the vacancies per host atom that would trap half of the guests": {"100 °C": {"r²SCAN": -66.4, "r²SCAN+rVV10": -69.3, "PBEsol": -68.9, "RPBE": -61.9}, "400 °C": {"r²SCAN": -37.0, "r²SCAN+rVV10": -38.6, "PBEsol": -38.4, "RPBE": -34.5}, "800 °C": {"r²SCAN": -23.4, "r²SCAN+rVV10": -24.4, "PBEsol": -24.3, "RPBE": -21.8}}, "in r²SCAN": {"form": "The guest is on a site of Nb, 0.24 Å from its centre.", "guest's nearest atoms' distances, Å": {"N": [2.41, 2.41, 2.41, 2.61, 2.61, 2.61], "Nb": [2.55, 2.97, 2.97, 2.97, 2.97, 2.97, 2.97, 3.08]}, "guest's Bader charge, e": -0.49, "guest's Bader volume, Å³": 15.4, "quanta of the guest's vibrations, meV": [27, 27, 40], "relaxation volume, Å³": 4.2, "strain energy of the fixed cell, eV": 0.01, "atoms around the guest (x y z from it, Å)": "N 0.00 1.99 1.35; N 1.72 -1.00 1.35; N -1.72 -1.00 1.35; Nb 0.00 0.00 2.55; N 0.00 1.87 -1.82; N 1.62 -0.93 -1.82; N -1.62 -0.93 -1.82; Nb 2.96 -0.04 -0.24; Nb -2.96 -0.04 -0.24; Nb -1.45 2.58 -0.24; Nb 1.45 2.58 -0.24; Nb 1.51 -2.55 -0.24; Nb -1.51 -2.55 -0.24; Nb 0.00 0.00 -3.08"}}}, "notes_on_the_results": {"doubts": ["The fixed cell holds 0.36 eV of strain with the lowest interstitial, and in a larger one its energy would probably be lower by half of that or more."]}, "run_times": ["a perfect crystal, relaxed in r²SCAN in VASP, 3 runs (1 to 2 atoms): 56 to 270 s each on 32 vCPUs (AMD EPYC).", "a perfect crystal, relaxed in PBEsol in VASP, 2 runs (1 to 2 atoms): 43 to 106 s each on 32 vCPUs (AMD EPYC).", "a perfect crystal, relaxed in RPBE in VASP, 2 runs (1 to 2 atoms): 41 to 94 s each on 32 vCPUs (AMD EPYC).", "a perfect crystal, relaxed in r²SCAN+rVV10 in VASP, 2 runs (1 to 2 atoms): 102 to 156 s each on 32 vCPUs (AMD EPYC).", "a reference gas, relaxed in r²SCAN in VASP, with its vibrations, 4 runs (2 atoms): 197 to 351 s each on 16 vCPUs (AMD EPYC).", "a reference gas, relaxed in PBEsol in VASP, with its vibrations, 4 runs (2 atoms): 118 to 195 s each on 16 vCPUs (AMD EPYC).", "a reference gas, relaxed in RPBE in VASP, with its vibrations, 4 runs (2 atoms): 90 to 185 s each on 16 vCPUs (AMD EPYC).", "a reference gas, relaxed in r²SCAN+rVV10 in VASP, with its vibrations, 4 runs (2 atoms): 550 to 1,448 s each on 16 vCPUs (AMD EPYC).", "single points in r²SCAN and r²SCAN+rVV10 in VASP, with Bader charges by critic2, and r²SCAN's levels on the fine mesh, 9 runs (127 to 129 atoms): 3,062 to 22,448 s each on 32 vCPUs (AMD EPYC, Intel Xeon).", "a PBEsol single point in VASP, on the coarse mesh, 9 runs (127 to 129 atoms): 879 to 1,519 s each on 16 vCPUs (AMD EPYC, Intel Xeon).", "a RPBE single point in VASP, on the coarse mesh, 9 runs (127 to 129 atoms): 1,068 to 3,037 s each on 16 vCPUs (AMD EPYC, Intel Xeon).", "a search for forms and paths with the learned potential PET-OMat-S 1.0, which only proposes structures (129 atoms): 3,035 s on 8 vCPUs (AMD EPYC).", "a search for forms and paths with the learned potential PET-MAD-S 1.6, which only proposes structures (129 atoms): 2,789 s on 8 vCPUs (AMD EPYC).", "the choice of the next runs, with any further paths from the learned potential PET-OMat-S 1.0, 7 runs: 3 to 8 s each on 4 vCPUs (AMD EPYC).", "a r²SCAN single point in VASP, to screen a proposed structure, 55 runs (129 atoms): 554 to 1,612 s each on 16 vCPUs (AMD EPYC, Intel Xeon).", "a r²SCAN relaxation in VASP, with the guest's force constants, 3 runs (128 to 129 atoms): 2,511 to 12,868 s each on 32 vCPUs (AMD EPYC, Intel Xeon).", "a r²SCAN search for a saddle in VASP, with the guest's force constants and a descent to its ends, 3 runs (129 atoms): 7,164 to 9,395 s each on 32 vCPUs (AMD EPYC, Intel Xeon).", "PBEsol single points in VASP, with and without spin, 4 runs (128 to 129 atoms): 2,299 to 5,119 s each on 16 vCPUs (AMD EPYC, Intel Xeon).", "a search for single sites' forms with the learned potential PET-MAD-S 1.6, which only proposes structures, 2 runs (127 atoms): 447 to 590 s each on 4 vCPUs (AMD EPYC, Intel Xeon).", "a search for single sites' forms with the learned potential PET-OMat-S 1.0, which only proposes structures, 2 runs (127 atoms): 361 to 445 s each on 4 vCPUs (AMD EPYC).", "a r²SCAN relaxation in VASP, 2 runs (127 atoms): 1,108 to 2,052 s each on 32 vCPUs (AMD EPYC).", "a search for the guest's forms at a vacancy with the learned potential PET-OMat-S 1.0, which only proposes structures, 4 runs (128 atoms): 80 to 151 s each on 8 vCPUs (AMD EPYC, Intel Xeon).", "a search for the guest's forms at a vacancy with the learned potential PET-MAD-S 1.6, which only proposes structures, 2 runs (128 atoms): 322 to 402 s each on 8 vCPUs (AMD EPYC)."]}